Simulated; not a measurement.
{"material": "Cmce LaOS(111) on P-4m2 InGaP₂(100) [zincblende (110)]", "family": "junctions of semiconductors and insulators", "design": {"substrate": "InGaP2", "film": "LaOS", "fit": 1}, "method": "One abrupt interface between two stoichiometric slabs in vacuum, at 0 K, with the film strained to the substrate. Indices are on the axes of each space group's standard setting. Each crystal was relaxed beforehand in r²SCAN+rVV10 in VASP. The learned potential PET-MAD ranked its faces and endings, and with D3 chose the arrangement, and but for magnetic metals and some other magnets set the film's thinning and inner displacements and each slab's far face, which DFT holds as they are. r²SCAN+rVV10 in our DFT code (PAW, 480 eV, dipole correction) relaxed up to 6 Å on each side of the interface, and the same atoms of each slab alone, for up to three pairs of endings. The values are those of the pair with the highest work of separation less the cost of its two cuts, which is the potential's less what the bare slabs gain in DFT. Band edges are those of the unstrained bulk crystals in HSE06, plus any spin–orbit shift from r²SCAN in VASP, lined up by the atoms' potentials in each slab's middle, and followed to the interface along any field there.", "check_against_measurements": {"summary": "The valence offsets were compared with published measurements on 103 pairs, whatever face was measured, and the conduction offsets on 40, many of them derived from measured gaps. They were 0.91 and 0.93 eV off (root mean square). Half of the valence offsets were within 0.38 eV, but 19 missed by over 1 eV, and the worst by 3.9 eV. Sorted afterwards, those with a face that is said to be made neutral by a partly filled plane, or with a warning of a field, did no better than predicting no change, and those with a gap of over 6 eV were about 1.2 eV off. The work and the dipole are unchecked. About a fifth of the library was added after this comparison: most of its magnets, ordered alloys and semimetals, every crystal of over 24 atoms, and those with Pr, Nd or a noble gas.", "properties": {"valence offset": {"bar": "missed, with a mean error in a change of 0.92 eV, against a bar of 0.35 and 1.76 for predicting no change", "least_change_taken_as_resolved": "0.95 eV"}, "conduction offset": {"bar": "missed, with a mean error in a change of 0.70 eV, against a bar of 0.35 and 1.42 for predicting no change", "least_change_taken_as_resolved": "0.95 eV"}}}, "known_limit": "Our DFT code often warns that a k-mesh, which is shifted off Γ, lacks the crystal's symmetry. For 107 bulk crystals with that warning, the HSE06 gaps were within 0.1 eV of VASP's. Its effect on the slabs is untested.", "warnings": ["Under this face, InGaP₂'s ordered cell has planes with unlike shares of In and Ga, where a random alloy's are alike. So its bare levels and the values belong to this ordering and ending, and needn't be the alloy's.", "InGaP₂ is a small ordered cell, which stands for a crystal whose mixed atoms are usually disordered. Its gap and band edges may differ from a random one's by a few tenths of an eV.", "Nothing tests how far the two crystals would react in time, or whether this interface could be grown. Other faces, endings or oxygen contents can give very different values."], "substrate": {"formula": "InGaP2", "space_group": "P-4m2", "lattice_lengths_A": [3.985, 3.985, 5.709], "face": "(100)", "cells_in_the_ending": 1, "outer_planes_before_relaxing": "InP, GaP at 2.0 Å", "on_the_relaxed_bare_face": "each element's outermost atom lies at a depth of 0.0 Å for P, 0.6 Å for In and 2.1 Å for Ga", "hse06_gap_eV": 1.78, "r2scan_rvv10_gap_without_spin_orbit_coupling_eV": 1.39, "spin_orbit_coupling_included": true, "bare_ionisation_energy_eV": 5.42, "bare_electron_affinity_eV": 3.64}, "film": {"formula": "LaOS", "space_group": "Cmce", "lattice_lengths_A": [13.189, 5.927, 5.923], "face": "(111)", "cells_in_the_ending": 1, "outer_planes_before_relaxing": "La₂, O₂S at 0.4 Å, S₂ at 1.4 Å, O₂S at 2.4 Å", "on_the_relaxed_bare_face": "each element's outermost atom lies at a depth of 0.0 Å for S, 0.6 Å for La and 0.7 Å for O", "note": "The lattice lengths are the unstrained crystal's, and the bare levels the strained film's.", "hse06_gap_eV": 2.51, "r2scan_rvv10_gap_without_spin_orbit_coupling_eV": 1.82, "spin_orbit_coupling_included": true, "bare_ionisation_energy_eV": 3.58, "bare_electron_affinity_eV": 1.06}, "fit": "2 cells of LaOS(111) on 5 of InGaP₂(100), with [1-10] along [011], in 113.7 Å² and 240 atoms; the film is strained by +2.0% and −3.8% in the plane and +1.0% along its normal", "values": {"valence_offset_eV": 0.23, "conduction_offset_eV": 0.97, "work_of_separation_J_per_m2": 0.57, "shortest_distance_across_A": 2.17, "interface_dipole_eV": -1.61, "alignment": "staggered (type II), with the lower conduction edge in InGaP₂ and the higher valence edge in LaOS"}, "standard_errors": {}, "definitions": {"valence_offset_eV": "The film's valence edge less the substrate's.", "conduction_offset_eV": "The film's conduction edge less the substrate's.", "work_of_separation_J_per_m2": "The energy to part the interface into two relaxed slabs, with the film still strained.", "shortest_distance_across_A": "The shortest distance between an atom of the substrate and one of the film.", "interface_dipole_eV": "How far joining raises the film's levels against the substrate's, from where a common vacuum level puts them."}, "search": ["the learned potential PET-MAD, with D3's dispersion, relaxed 32 placings of 2 pairs of endings, and has a work of separation of 0.54 J/m² for this one", "InGaP₂ ends, before relaxing and in one cell of its face, in InP, GaP at 2.0 Å", "LaOS ends, before relaxing and in one cell of its face, in La₂, O₂S at 0.4 Å, S₂ at 1.4 Å, O₂S at 2.4 Å", "InGaP₂'s indices are on its ordered cell's axes, and its (100) is the (110) face of its parent zincblende"], "other_endings": ["in the same DFT with InGaP₂ ending in GaP, InP at 2.0 Å, which ranks 0.10 J/m² behind: valence offset +1.08 eV, conduction offset +1.81 eV, dipole −1.11 eV and work of separation 0.47 J/m², with a bare ionisation energy of 5.76 eV for InGaP₂ and S–Ga nearest across (its joined cell's furthest atom, of S, moved 1.56 Å; less sure, for a rearranged joined cell)"], "bonding": "shortest distance across 2.17 Å (O–In, the film's atom first); contacts within 1.17 times their covalent radii and 0.7 Å of both atoms' shortest: O–In 0.9 per nm² at 2.17 Å, S–In 0.9 per nm² at 2.67 Å, La–P 3.5 per nm² at 2.93–3.35 Å, La–In 0.9 per nm² at 3.72 Å", "structure": {"cell_A": [[3.985, 5.709, 0.0], [-11.954, 11.418, 0.0], [0.0, 0.0, 57.6]], "symbols": "Ga P In P Ga P In P Ga P In P Ga P In P Ga P In P Ga P In P Ga P In P Ga P In P Ga P In P Ga P In P Ga P In P Ga P In P Ga P In P Ga P In P Ga P In P Ga P In P Ga P In P Ga P In P Ga P In P Ga P In P Ga P In P Ga P In P Ga P In P Ga P In P Ga P In P Ga P In P Ga P In P Ga P In P Ga P In P Ga P In P La La O S O S S O S O La La La La O S O S S O S O La La La La O S O S S O S O La La La La O S O S S O S O La La La La O S O S S O S O La La La La O S O S S O S O La La La La O S O S S O S O La La La La O S O S S O S O La La La La O S O S S O S O La La La La O S O S S O S O La La", "substrate_atoms": 120, "positions_from_the_learned_potential_A": [[-5.98, 13.92, 7.56], [-7.97, 12.87, 6.86], [-7.97, 11.43, 9.0], [-9.96, 9.89, 9.18], [-5.97, 14.26, 11.15], [-7.97, 12.94, 11.09], [-7.97, 11.42, 13.11], [-9.96, 9.87, 13.11], [-5.98, 14.27, 15.1], [-7.97, 12.97, 15.1], [-7.97, 11.42, 17.09], [-9.96, 9.87, 17.09], [-5.98, 14.27, 19.09], [-7.97, 12.97, 19.09], [-7.97, 11.42, 21.08], [-9.96, 9.87, 21.08], [-5.98, 14.27, 23.07], [-7.97, 12.97, 23.07], [-7.95, 11.42, 25.04], [-9.95, 9.87, 25.03], [-5.92, 14.24, 26.97], [-7.95, 13.01, 27.06], [-7.9, 11.14, 28.69], [-9.97, 9.83, 28.93], [-2.0, 8.21, 7.56], [-3.99, 7.16, 6.86], [-3.98, 5.73, 9.0], [-1.99, 9.89, 9.18], [-1.99, 8.55, 11.15], [-3.98, 7.23, 11.09], [-3.98, 5.71, 13.11], [-1.99, 9.87, 13.11], [-1.99, 8.56, 15.1], [-3.98, 7.26, 15.1], [-3.98, 5.71, 17.09], [-1.99, 9.87, 17.09], [-1.99, 8.56, 19.09], [-3.98, 7.26, 19.09], [-3.98, 5.71, 21.08], [-1.99, 9.87, 21.08], [-1.99, 8.56, 23.07], [-3.98, 7.26, 23.07], [-4.01, 5.71, 25.05], [-2.01, 9.85, 25.08], [-2.05, 8.6, 27.12], [-4.0, 7.22, 27.12], [-4.03, 5.3, 28.73], [-2.03, 9.66, 29.26], [-5.98, 8.21, 7.56], [-3.99, 12.87, 6.86], [-3.98, 11.43, 9.0], [-5.98, 9.89, 9.18], [-5.97, 8.55, 11.15], [-3.98, 12.94, 11.09], [-3.98, 11.42, 13.11], [-5.98, 9.87, 13.11], [-5.98, 8.56, 15.1], [-3.98, 12.97, 15.1], [-3.98, 11.42, 17.09], [-5.98, 9.87, 17.09], [-5.98, 8.56, 19.09], [-3.98, 12.97, 19.09], [-3.98, 11.42, 21.08], [-5.98, 9.87, 21.08], [-5.98, 8.56, 23.07], [-3.98, 12.97, 23.07], [-3.99, 11.42, 25.09], [-5.97, 9.84, 25.06], [-5.99, 8.52, 27.03], [-3.98, 12.9, 27.17], [-3.98, 11.26, 29.18], [-5.95, 9.71, 29.05], [-9.97, 13.92, 7.56], [-0.0, 1.45, 6.86], [0.0, 0.02, 9.0], [1.99, 4.18, 9.18], [-9.96, 14.26, 11.15], [0.0, 1.52, 11.09], [0.0, 0.0, 13.11], [1.99, 4.16, 13.11], [1.99, 2.85, 15.1], [-0.0, 1.55, 15.1], [0.0, 0.0, 17.09], [1.99, 4.16, 17.09], [1.99, 2.85, 19.09], [-0.0, 1.55, 19.09], [0.0, 0.0, 21.08], [1.99, 4.16, 21.08], [1.99, 2.85, 23.07], [-0.0, 1.55, 23.07], [-11.94, 11.43, 25.06], [2.0, 4.18, 25.05], [2.02, 2.92, 27.05], [0.0, 1.64, 27.04], [-7.99, 16.95, 28.72], [2.01, 4.07, 29.14], [-2.0, 2.5, 7.56], [-0.0, 7.16, 6.86], [0.0, 5.73, 9.0], [-1.99, 4.18, 9.18], [-1.99, 2.84, 11.15], [0.0, 7.23, 11.09], [-0.0, 5.71, 13.11], [-1.99, 4.16, 13.11], [-1.99, 2.85, 15.1], [-0.0, 7.26, 15.1], [-0.0, 5.71, 17.09], [-1.99, 4.16, 17.09], [-1.99, 2.85, 19.09], [-0.0, 7.26, 19.09], [-0.0, 5.71, 21.08], [-1.99, 4.16, 21.08], [-1.99, 2.85, 23.07], [-0.0, 7.26, 23.07], [-0.02, 5.72, 25.04], [-2.01, 4.17, 25.02], [-2.02, 2.91, 27.02], [-0.04, 7.3, 27.06], [-0.06, 5.36, 28.6], [-2.01, 3.95, 29.16], [-8.96, 13.8, 50.19], [-4.82, 12.27, 50.18], [0.74, 2.09, 49.94], [-6.17, 8.03, 50.74], [-7.16, 12.28, 50.01], [-9.14, 9.2, 49.0], [-7.09, 15.7, 49.04], [-9.14, 13.08, 48.05], [-6.18, 8.06, 48.64], [-5.14, 11.58, 48.01], [-7.49, 11.35, 47.85], [0.48, 1.3, 47.75], [-4.6, 13.26, 46.4], [-8.54, 14.69, 46.4], [-6.96, 12.93, 46.11], [-9.9, 10.45, 46.11], [1.07, 2.97, 46.07], [3.11, 6.08, 45.07], [-6.84, 9.63, 45.11], [-4.78, 12.78, 44.11], [-9.76, 10.99, 44.09], [-8.71, 14.21, 44.07], [0.89, 2.47, 43.75], [-7.09, 12.46, 43.73], [-8.23, 15.84, 42.41], [-8.21, 8.7, 42.42], [-6.6, 6.95, 42.08], [-5.54, 10.17, 42.06], [-6.54, 14.09, 42.05], [-8.48, 11.54, 41.04], [-10.46, 12.23, 41.08], [-8.4, 15.38, 40.07], [-5.41, 10.74, 40.06], [-8.34, 8.25, 40.03], [-6.71, 13.64, 39.71], [1.24, 3.65, 39.7], [-7.86, 9.88, 38.37], [-11.83, 11.3, 38.38], [-6.23, 15.26, 38.05], [-9.16, 12.77, 38.03], [-6.17, 8.13, 38.01], [-4.12, 11.29, 37.01], [-6.1, 11.98, 37.04], [-8.07, 9.32, 36.05], [-9.05, 13.32, 36.02], [-7.97, 16.56, 36.03], [-6.33, 7.63, 35.72], [-6.44, 14.8, 35.72], [0.49, 1.02, 34.24], [-7.49, 10.99, 34.37], [-5.84, 9.3, 34.15], [-4.69, 12.56, 33.21], [-9.82, 10.69, 34.1], [-7.78, 13.69, 33.08], [-9.69, 14.54, 33.17], [-11.76, 11.5, 32.02], [-4.78, 12.86, 31.14], [-7.77, 10.19, 32.21], [-10.02, 9.93, 31.92], [-6.15, 8.58, 31.92], [-4.97, 5.24, 50.19], [-0.84, 3.71, 50.18], [-3.24, 10.65, 49.94], [1.8, 5.18, 50.74], [-3.17, 3.72, 50.01], [-1.17, 6.35, 49.0], [-3.11, 7.14, 49.04], [-1.17, 10.22, 48.05], [1.79, 5.21, 48.64], [-1.15, 3.01, 48.01], [0.48, 8.5, 47.85], [-3.5, 9.86, 47.75], [-0.62, 4.7, 46.4], [-4.56, 6.12, 46.4], [-2.97, 4.37, 46.11], [-1.93, 7.6, 46.11], [-2.92, 11.54, 46.07], [-4.86, 8.93, 45.07], [1.13, 6.77, 45.11], [-0.8, 4.22, 44.11], [-1.79, 8.14, 44.09], [-4.72, 5.65, 44.07], [-3.1, 11.04, 43.75], [-3.11, 3.9, 43.73], [-4.24, 7.27, 42.41], [-0.24, 5.84, 42.42], [1.37, 4.09, 42.08], [-1.56, 1.6, 42.06], [-2.55, 5.53, 42.05], [-0.51, 8.68, 41.04], [-2.49, 9.38, 41.08], [-4.41, 6.82, 40.07], [-1.43, 2.18, 40.06], [-0.37, 5.4, 40.03], [-2.73, 5.08, 39.71], [-6.73, 6.5, 39.7], [0.11, 7.02, 38.37], [-3.86, 8.45, 38.38], [-2.25, 6.7, 38.05], [-1.19, 9.92, 38.03], [1.8, 5.28, 38.01], [-0.14, 2.72, 37.01], [-2.12, 3.42, 37.04], [-0.06, 6.58, 36.05], [-1.06, 10.46, 36.0], [-3.98, 7.97, 36.01], [1.62, 4.81, 35.72], [-2.37, 6.23, 35.67], [-3.48, 9.55, 34.25], [0.55, 8.19, 34.29], [2.15, 6.45, 34.08], [-0.73, 4.06, 33.98], [-1.8, 7.83, 33.99], [-3.78, 5.2, 32.86], [-5.74, 5.94, 33.08], [-3.84, 8.65, 32.14], [-0.89, 4.2, 31.88], [0.26, 7.34, 32.13], [-1.99, 7.26, 31.78], [1.83, 5.72, 31.89]], "relaxed_positions_A": [[-5.98, 13.92, 7.56], [-7.97, 12.87, 6.86], [-7.97, 11.43, 9.0], [-9.96, 9.89, 9.18], [-5.97, 14.26, 11.15], [-7.97, 12.94, 11.09], [-7.97, 11.42, 13.11], [-9.96, 9.87, 13.11], [-5.98, 14.27, 15.1], [-7.97, 12.97, 15.1], [-7.97, 11.42, 17.09], [-9.96, 9.87, 17.09], [-5.98, 14.27, 19.09], [-7.97, 12.97, 19.09], [-7.97, 11.42, 21.08], [-9.96, 9.87, 21.08], [-5.98, 14.27, 23.07], [-7.97, 12.97, 23.07], [-7.96, 11.43, 25.06], [-9.96, 9.89, 25.01], [-5.92, 14.27, 26.95], [-7.95, 13.04, 27.05], [-7.88, 11.16, 28.67], [-9.95, 9.84, 28.88], [-2.0, 8.21, 7.56], [-3.99, 7.16, 6.86], [-3.98, 5.73, 9.0], [-1.99, 9.89, 9.18], [-1.99, 8.55, 11.15], [-3.98, 7.23, 11.09], [-3.98, 5.71, 13.11], [-1.99, 9.87, 13.11], [-1.99, 8.56, 15.1], [-3.98, 7.26, 15.1], [-3.98, 5.71, 17.09], [-1.99, 9.87, 17.09], [-1.99, 8.56, 19.09], [-3.98, 7.26, 19.09], [-3.98, 5.71, 21.08], [-1.99, 9.87, 21.08], [-1.99, 8.56, 23.07], [-3.98, 7.26, 23.07], [-3.99, 5.7, 25.07], [-2.01, 9.84, 25.08], [-2.05, 8.59, 27.12], [-4.0, 7.21, 27.13], [-4.02, 5.27, 28.75], [-2.05, 9.66, 29.24], [-5.98, 8.21, 7.56], [-3.99, 12.87, 6.86], [-3.98, 11.43, 9.0], [-5.98, 9.89, 9.18], [-5.97, 8.55, 11.15], [-3.98, 12.94, 11.09], [-3.98, 11.42, 13.11], [-5.98, 9.87, 13.11], [-5.98, 8.56, 15.1], [-3.98, 12.97, 15.1], [-3.98, 11.42, 17.09], [-5.98, 9.87, 17.09], [-5.98, 8.56, 19.09], [-3.98, 12.97, 19.09], [-3.98, 11.42, 21.08], [-5.98, 9.87, 21.08], [-5.98, 8.56, 23.07], [-3.98, 12.97, 23.07], [-3.98, 11.42, 25.1], [-5.98, 9.85, 25.05], [-5.98, 8.53, 27.02], [-3.97, 12.91, 27.15], [-3.98, 11.27, 29.15], [-5.94, 9.72, 29.02], [-9.97, 13.92, 7.56], [-0.0, 1.45, 6.86], [0.0, 0.02, 9.0], [1.99, 4.18, 9.18], [-9.96, 14.26, 11.15], [0.0, 1.52, 11.09], [0.0, 0.0, 13.11], [1.99, 4.16, 13.11], [1.99, 2.85, 15.1], [0.0, 1.55, 15.1], [0.0, 0.0, 17.09], [1.99, 4.16, 17.09], [1.99, 2.85, 19.09], [0.0, 1.55, 19.09], [0.0, 0.0, 21.08], [1.99, 4.16, 21.08], [1.99, 2.85, 23.07], [0.0, 1.55, 23.07], [-11.95, 11.46, 25.13], [2.0, 4.18, 25.05], [2.0, 2.93, 27.08], [0.02, 1.57, 27.16], [-7.95, 17.07, 29.14], [2.03, 4.05, 29.14], [-2.0, 2.5, 7.56], [-0.0, 7.16, 6.86], [0.0, 5.73, 9.0], [-1.99, 4.18, 9.18], [-1.99, 2.84, 11.15], [0.0, 7.23, 11.09], [0.0, 5.71, 13.11], [-1.99, 4.16, 13.11], [-1.99, 2.85, 15.1], [0.0, 7.26, 15.1], [0.0, 5.71, 17.09], [-1.99, 4.16, 17.09], [-1.99, 2.85, 19.09], [0.0, 7.26, 19.09], [0.0, 5.71, 21.08], [-1.99, 4.16, 21.08], [-1.99, 2.85, 23.07], [0.0, 7.26, 23.07], [-0.01, 5.72, 25.06], [-2.0, 4.14, 25.05], [-1.99, 2.84, 27.04], [-0.04, 7.28, 27.09], [-0.05, 5.29, 28.6], [-2.02, 3.9, 29.15], [-8.96, 13.87, 50.15], [-4.83, 12.34, 50.15], [0.74, 2.16, 49.91], [-6.18, 8.1, 50.7], [-7.16, 12.35, 49.98], [-9.14, 9.27, 48.97], [-7.1, 15.77, 49.0], [-9.14, 13.15, 48.02], [-6.19, 8.13, 48.6], [-5.14, 11.65, 47.98], [-7.49, 11.42, 47.81], [0.48, 1.37, 47.72], [-4.6, 13.33, 46.37], [-8.55, 14.76, 46.36], [-6.96, 13.0, 46.07], [-9.9, 10.52, 46.07], [1.07, 3.04, 46.04], [3.11, 6.15, 45.04], [-6.84, 9.7, 45.08], [-4.78, 12.85, 44.07], [-9.77, 11.06, 44.06], [-8.71, 14.28, 44.03], [0.88, 2.54, 43.71], [-7.1, 12.53, 43.7], [-8.23, 15.9, 42.37], [-8.22, 8.77, 42.38], [-6.6, 7.02, 42.05], [-5.54, 10.24, 42.03], [-6.54, 14.16, 42.01], [-8.48, 11.61, 41.0], [-10.46, 12.3, 41.04], [-8.4, 15.45, 40.04], [-5.41, 10.81, 40.02], [-8.34, 8.32, 40.0], [-6.72, 13.71, 39.68], [1.24, 3.72, 39.67], [-7.86, 9.94, 38.34], [-11.83, 11.37, 38.35], [-6.23, 15.33, 38.01], [-9.16, 12.84, 37.99], [-6.17, 8.2, 37.98], [-4.13, 11.36, 36.97], [-6.1, 12.05, 37.01], [-8.09, 9.41, 35.99], [-9.08, 13.42, 36.0], [-7.96, 16.67, 35.99], [-6.33, 7.7, 35.68], [-6.44, 14.88, 35.67], [0.5, 1.16, 34.33], [-7.51, 11.05, 34.31], [-5.86, 9.37, 34.1], [-4.7, 12.59, 33.2], [-9.92, 10.82, 33.98], [-7.7, 13.72, 33.03], [-9.6, 14.58, 33.17], [-11.84, 11.52, 31.3], [-4.76, 12.9, 31.11], [-7.78, 10.24, 32.16], [-10.0, 9.97, 31.81], [-6.14, 8.64, 31.87], [-4.97, 5.31, 50.15], [-0.84, 3.78, 50.15], [-3.25, 10.72, 49.91], [1.79, 5.25, 50.7], [-3.17, 3.79, 49.98], [-1.17, 6.42, 48.97], [-3.11, 7.21, 49.0], [-1.17, 10.29, 48.02], [1.78, 5.28, 48.6], [-1.15, 3.08, 47.98], [0.48, 8.56, 47.81], [-3.51, 9.93, 47.72], [-0.62, 4.76, 46.37], [-4.56, 6.19, 46.36], [-2.98, 4.44, 46.07], [-1.93, 7.67, 46.07], [-2.92, 11.61, 46.04], [-4.86, 9.0, 45.04], [1.13, 6.84, 45.08], [-0.8, 4.29, 44.07], [-1.8, 8.21, 44.06], [-4.72, 5.72, 44.03], [-3.1, 11.11, 43.71], [-3.11, 3.97, 43.7], [-4.24, 7.34, 42.37], [-0.25, 5.91, 42.38], [1.37, 4.16, 42.05], [-1.56, 1.67, 42.03], [-2.56, 5.6, 42.01], [-0.51, 8.75, 41.0], [-2.49, 9.45, 41.04], [-4.42, 6.89, 40.04], [-1.43, 2.25, 40.02], [-0.37, 5.47, 40.0], [-2.73, 5.15, 39.68], [-6.73, 6.57, 39.67], [0.11, 7.09, 38.34], [-3.86, 8.52, 38.35], [-2.25, 6.77, 38.01], [-1.19, 9.99, 37.99], [1.8, 5.35, 37.98], [-0.14, 2.79, 36.97], [-2.12, 3.49, 37.01], [-0.04, 6.66, 35.99], [-1.08, 10.53, 35.97], [-3.98, 8.03, 35.97], [1.62, 4.9, 35.69], [-2.37, 6.3, 35.62], [-3.49, 9.62, 34.22], [0.55, 8.26, 34.22], [2.21, 6.52, 33.99], [-0.67, 4.15, 33.88], [-1.8, 7.91, 33.93], [-3.78, 5.24, 32.66], [-5.7, 6.0, 33.07], [-3.84, 8.76, 32.09], [-0.94, 4.25, 31.79], [0.26, 7.38, 32.06], [-2.01, 7.39, 31.7], [1.75, 5.71, 31.83]], "largest_force_eV_per_A": 0.061}, "run_times": ["structure search with the learned potential PET-MAD and D3 (240 atoms): 401 s on 16 vCPUs (Intel Xeon).", "r²SCAN+rVV10 potentials and edges of a bulk crystal in our DFT code, 2 runs (4 to 12 atoms): 5 to 8 s each on 16 vCPUs (AMD EPYC).", "HSE06 band edges of a bulk crystal in our DFT code, 2 runs (4 to 12 atoms): 8 to 12 s each on 16 vCPUs (AMD EPYC).", "r²SCAN+rVV10 relaxation of a slab in our DFT code, 5 runs (120 to 240 atoms): 196 to 3,217 s each on 16 vCPUs (Intel Xeon).", "r²SCAN+rVV10 single point of a slab in our DFT code, 2 runs (240 atoms): 267 to 319 s each on 60 vCPUs (Intel Xeon).", "r²SCAN+rVV10 single point of a slab in our DFT code, 3 runs (120 atoms): 149 to 203 s each on 16 vCPUs (Intel Xeon)."]}